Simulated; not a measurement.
{"property": "binding of a point defect to a dislocation", "host": "Ta", "host_structure": "bcc", "dislocation": "1/2⟨111⟩ 71° mixed dislocation", "burgers_vector": "1/2⟨111⟩, 2.84 Å long", "line": "⟨111⟩", "glide_plane": "{110}", "defect": "interstitial S", "series": ["Interstitials at the 1/2⟨111⟩ 71° mixed dislocation in Ta, by defect", "Interstitial S at the dislocations of Ta, by dislocation", "Interstitial S at the 1/2⟨111⟩ 71° mixed dislocation in bcc elements, by host"], "definition": "The defect's energy in the perfect crystal less that at its best place found at the core, each over the same cell without it, so that a positive value means attraction. The defect is defined by the atoms added and removed, and may take any shape.", "cell": "A periodic cell of 414 atoms, 8.5 Å long along the line, has two straight dislocations of opposite sign. Each lies 19 Å from the nearest other, and the cell was strained to cancel its mean normal stresses across the line, which leaves shear stresses of up to 0.2 GPa. One dislocation takes the defect.", "method": "Plane-wave PAW DFT in our DFT code, at 0 K, with no vibrations or spin–orbit coupling. Every run has a cutoff of 330 eV (the middle of its fade, and below the program's default for many elements), with our DFT code's larger frozen core for Ta, and Gaussian smearing of 0.25 eV. PBEsol relaxed the structures, at its own lattice. The values in r²SCAN and RPBE are single points on those, scaled to each one's own volume. Each supercell's energy follows our DFT code's search for lower electronic states, magnetic ones included. The reference is a perfect supercell of 216 atoms with the same length along the line. Forces are under 0.02 eV/Å, with the atoms over 11 Å across the line from the defect held, on a 1×1×2 k-mesh that is shifted by a quarter step. Half-shifted meshes of 2×2×7 and 3×3×7 in the two cells, run from the same moments with no new search, change PBEsol's binding by +0.00 eV, which is added to each method's value. They also decide between places within 0.08 eV.", "search": "At the core the learned potential PET-MAD made 88 relaxations, from unlike hollows and other places and from random leaps. DFT relaxed 4 structures: the lowest of those. The perfect crystal was searched likewise, with 1 in DFT.", "known_errors": "This kind of calculation narrowly missed its check against measurements. r²SCAN gave 9 of 13 bindings within a factor of 1.5 (median error 18%), while H in Al, N in Fe, O in Ta and Ag in Al were 36 to 70% too weak. Differences between like cases had 13 of 16 signs right, but a median error of 53%, where 50% was allowed. That covers only the hosts Al, Fe, Ni, Cu, Ag, Ta and W. In a test with embedded-atom potentials, this cell bound a vacancy 14% more strongly in W and 15% more strongly in Fe than a cell over twice as wide. In 5 DFT repeats, a line at least half as long again changed the binding by 0.015 eV (3%) on average. In 11 random cases, a search twice as wide and from another seed changed none by over 0.03 eV (3%). On nine bindings in Al, Cu, Mo and W, eight of them in smaller cells, r²SCAN in VASP differed by 0.012 eV (2%) on average, and by at most 0.035 eV (9%). On 27 in Al, Nb and Ta it differed by 0.029 eV (4%) on average, and most for Fe, whose moments differed too: by 0.12 eV (14%) in Ta, and by 0.23 eV in Nb, where our DFT code found no binding. In 58 tests of r²SCAN, PBEsol and RPBE on small cells, these settings gave forces within 0.5% of those at 600 eV with the default cores.", "binding_energy_eV": {"PBEsol": 1.59, "r²SCAN": 1.44, "RPBE": 1.42}, "agreement": "All find attraction. They span 0.17 eV, or 11% of their mean size.", "by_place": {"about": "PBEsol's binding at each unlike place that it relaxed, on the relaxations' mesh, plus the finer meshes' change of the best place's binding. So the other rows can be 0.1 eV off.", "columns": ["x from the core's middle (Å)", "y", "the clean site's volume (% over the crystal's)", "nearest atoms", "binding (eV)"], "rows": [[0.0, 1.5, 5.1, "7 Ta at 2.33–2.61 Å", 1.59], [0.0, 1.1, 5.1, "8 Ta at 2.35–2.82 Å", 1.58], [-2.6, 1.5, 2.8, "7 Ta at 2.34–2.72 Å", 1.38]]}, "structures_in_PBEsol": {"about": "Of the main states. Atoms are given in Å from the guest, with z along the line, and at the core y normal to {110}. The crystal's nearest neighbours are 2.84 Å apart. An interstitial's clean site is the six nearest atoms of the clean cell. A Löwdin charge depends on its basis, and suits only a comparison of the two places.", "clean_core": {"atoms_unlike_the_crystal's_by_common_neighbour_analysis_in_2.84_ang_of_line": {"other": 4}}, "at_the_core": {"ang_from_the_core's_middle": 1.5, "side": "away from the extra half-plane (stretched)", "clean_site's_Voronoi_volume_percent_over_the_crystal's": 5.1, "nearest_atoms": "7 Ta at 2.33–2.61 Å", "host_atoms_that_moved_over_0.3_bonds": 0, "Lowdin_charge_e": 0.13, "moment_added_to_the_cell_muB": 0.0, "atoms": ["S 0.00 0.00 0.00", "Ta -2.04 0.40 1.06", "Ta 2.04 0.41 -1.05", "Ta 1.24 -2.15 0.47", "Ta -1.24 -2.16 -0.46", "Ta 0.00 2.55 0.00", "Ta -1.63 0.39 -1.99", "Ta 1.64 0.40 1.99", "Ta 1.22 -2.10 -2.37", "Ta -1.23 -2.11 2.38", "Ta -0.02 2.61 2.85", "Ta 0.02 2.62 -2.85", "Ta -2.88 2.69 -1.01", "Ta 2.88 2.70 1.00", "Ta -1.54 0.39 3.77", "Ta 1.56 0.40 -3.77", "Ta 1.19 -2.10 3.32", "Ta -1.20 -2.11 -3.31"]}, "in_the_perfect_crystal": {"nearest_atoms": "6 Ta at 2.22–2.39 Å", "host_atoms_that_moved_over_0.3_bonds": 0, "Lowdin_charge_e": 0.3, "moment_added_to_the_cell_muB": 0.0, "atoms": ["S 0.00 0.00 0.00", "Ta 1.81 0.01 -1.28", "Ta -1.81 -0.01 1.28", "Ta 1.39 0.00 1.91", "Ta -1.39 0.00 -1.91", "Ta 0.00 2.39 0.00", "Ta 0.00 -2.39 0.00", "Ta -0.02 -2.34 2.86", "Ta 0.02 2.34 -2.86", "Ta -0.02 2.34 2.86", "Ta 0.02 -2.34 -2.86", "Ta 2.72 -2.34 0.92", "Ta 2.72 2.34 0.91", "Ta -2.72 2.34 -0.92", "Ta -2.72 -2.34 -0.92", "Ta -1.38 0.00 3.90", "Ta 1.38 0.00 -3.90", "Ta -2.77 2.42 1.97", "Ta 2.77 -2.42 -1.97", "Ta 4.17 0.00 0.00", "Ta -4.17 0.00 0.00", "Ta 2.78 2.42 -1.97", "Ta -2.78 -2.42 1.97"]}}, "run_times": ["PBEsol relaxation of the host alone in the dipole's cell, with a search for lower electronic states, in our DFT code (414 atoms): 94 s on one H200.", "a search of a defect's sites and shapes, with the learned potential PET-MAD, 2 runs (216 to 414 atoms): 225 to 640 s each on 16 vCPUs (AMD EPYC, Intel Xeon).", "PBEsol relaxation of the defect in the dipole's cell, with a search for lower electronic states, in our DFT code, 4 runs (415 atoms): 89 to 110 s each on one H100.", "PBEsol single point of the host alone in the dipole's cell, on a finer mesh, in our DFT code (414 atoms): 33 s on one H200.", "PBEsol single point of the defect in the dipole's cell, on a finer mesh, in our DFT code, 2 runs (415 atoms): 29 to 30 s each on one H100.", "r²SCAN single point of the defect in the dipole's cell, with a search for lower electronic states, in our DFT code (415 atoms): 131 s on one H100.", "r²SCAN single point of the host alone in the dipole's cell, with a search for lower electronic states, in our DFT code (414 atoms): 128 s on one H100.", "RPBE single point of the defect in the dipole's cell, with a search for lower electronic states, in our DFT code (415 atoms): 68 s on one H100.", "RPBE single point of the host alone in the dipole's cell, with a search for lower electronic states, in our DFT code (414 atoms): 69 s on one H200.", "PBEsol relaxation of the host alone in the perfect supercell, with a search for lower electronic states, in our DFT code (216 atoms): 680 s on 16 vCPUs (AMD EPYC).", "PBEsol relaxation of the defect in the perfect supercell, with a search for lower electronic states, in our DFT code (217 atoms): 29 s on one H100.", "PBEsol single point of the host alone in the perfect supercell, on a finer mesh, in our DFT code (216 atoms): 20 s on one H200.", "PBEsol single point of the defect in the perfect supercell, on a finer mesh, in our DFT code (217 atoms): 19 s on one H100.", "r²SCAN single point of the defect in the perfect supercell, with a search for lower electronic states, in our DFT code (217 atoms): 41 s on one H100.", "r²SCAN single point of the host alone in the perfect supercell, with a search for lower electronic states, in our DFT code (216 atoms): 1,587 s on 16 vCPUs (AMD EPYC).", "RPBE single point of the defect in the perfect supercell, with a search for lower electronic states, in our DFT code (217 atoms): 25 s on one H100.", "RPBE single point of the host alone in the perfect supercell, with a search for lower electronic states, in our DFT code (216 atoms): 688 s on 16 vCPUs (AMD EPYC)."]}